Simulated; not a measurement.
{"formula": "Ta3Se2", "space_group": "Aem2", "property": "a calculation that gave no result", "of": {"calculation": "a search for hops in a learned potential", "settings": {"ion": "Se", "by": "interstitial"}}, "method": {"name": "a search for hops in a learned potential, for the crystal as relaxed in r²SCAN+rVV10", "program": "UPET 0.3.1, and the DFT code"}, "notes": ["The remaining notes are on the crystal's structure and ground state.", "The ground state's band edges weren't searched for again with spin–orbit coupling, so its gap with that may be too wide. The ground state's two gaps alone don't show whether spin–orbit coupling has inverted the bands."], "caution": "The crystal's structure or ground state is in some doubt; see the notes after the results.", "structure": {"cell": {"a": 7.687, "b": 18.006, "c": 5.716}, "sites": [["Ta", "4c", 0.004, 0.25, 0], ["Ta", "4c", 0.337, 0.25, 0.264], ["Ta", "8d", 0.1008, 0.1157, 0.2526], ["Ta", "8d", 0.2738, 0.172, 0.7477], ["Se", "8d", 0.1741, 0.0423, 0.876], ["Se", "8d", 0.4182, 0.1159, 0.3782]], "relaxed_in": "r²SCAN+rVV10", "starting_structure": "a guess, made by putting other elements into another crystal's structure, and relaxing or resizing it with learned potentials"}, "ground_state": {"method": "r²SCAN+rVV10", "program": "dft", "energy_above_hull_meV_per_atom": 0, "magnetic_order": "none"}, "notes_on_the_results": {"notes": ["No barrier is given for interstitial Se in all three directions, since the search in the learned potential failed to reach the saddle of a hop that may decide the barrier, and a second search, in PET-OMat, gave no sound path either. So DFT had no sound path to calculate. The search ran in the learned potential PET-MAD, in a supercell of 80 atoms that repeats every 9.6 Å, with the crystal's lattice held. The interstitial and its saddles were then relaxed again in a cell of 320 atoms (19.2 Å), whose energies are given. The potential has no notion of charge. The interstitial can rest in several forms. Form A is at (0.63, 0.25, 0.48), with 5 Ta at 2.40 to 2.74 Å and 4 Se at 3.04 to 3.47 Å. Form B, which is 2.16 eV higher, is a pair of Se atoms 2.71 Å apart that share one Se1 site (1 atom of Ta has moved 1.2 Å). Form C, which is 2.03 eV higher, is a pair of Se atoms 2.46 Å apart that share one Se2 site. Form D, which is 2.28 eV higher, is at (0.50, 0.50, 0.35), with 4 Se at 2.45 to 2.68 Å. Form E, which is 2.09 eV higher, is at (0.21, 0.19, 0.59), with 6 Ta at 2.39 to 2.75 Å and 2 Se at 2.78 to 3.18 Å (1 atom of Ta has moved 1.3 Å). Form F, which is 2.67 eV higher, is a pair of Se atoms 2.33 Å apart that share one Se1 site. Form G, which is 2.59 eV higher, is at (0.50, 0.00, 0.13), with 6 Ta at 3.66 to 4.21 Å and 8 Se at 2.69 to 3.05 Å. Form H is 2.78 eV higher. Energies are counted from the interstitial's lowest form. The interstitial's lowest hops are one from form E to form E, of 2.20 Å along b, with its saddle at 2.19 eV; one from form A to form E, of 2.76 Å, at 2.21 eV; one from form D to form G, of 1.24 Å along c, at 2.60 eV; one from form B to form G, in which 2 atoms move, but not in step, by 2.53 and 1.72 Å, at 2.63 eV; one from form C to form B, in which 3 atoms move, but not in step, by 2.31, 1.72 and 0.99 Å, at 2.63 eV. Of 40 candidate hops, 23 were followed to a saddle. The search dropped 10 of the 40 beforehand, for lying over about 5 eV halfway or for sliding to another resting place. As the potential relaxes them, without DFT, the hops that it followed to a saddle cross the crystal in all three directions at 3.28 eV, which is at best an upper limit. That figure doesn't count as a value. Halfway along, and roughly relaxed by the potential in the smaller cell, 3 hops whose saddles weren't reached lie at 1.44 eV (though its saddle is probably over 2.03), 1.48 eV (though its saddle is probably over 2.22) and 2.36 eV. The search broke down there, so that is no result. The search was then repeated with PET-OMat as the potential. As the potential relaxes them, without DFT, the hops that it followed to a saddle cross the crystal in all three directions at 2.58 eV, which fails a check and may be far off. That figure doesn't count as a value. As the potential relaxes it, a form of the interstitial has equivalent places 0.6 Å apart, which the search counts as one. No saddle was sought for the step between them, so if the path needs that step, the barrier may be higher. Every barrier, place, length and energy here, but the perfect crystal's, comes from structures that the learned potential relaxed and DFT didn't. Fixed settings of the search for hops, unless a run says otherwise: BFGS relaxes the defect's forms to 0.015 eV/Å or for 150 steps, whichever comes first. Each hop is first relaxed halfway along, in up to 5 of the roomiest ways past the atoms in between. Only hops that may bear on a barrier, and a few more, get a band, by one of those ways. Another way gets one only if its middle lies below that band's top, so a lower way can be missed. A band starts with 5 to 9 images between its ends, and has springs of 1 eV/Å² and the improved tangent. FIRE moves it to 0.3 eV/Å or for 25 steps, and then, with its top image climbing and looser limits for the others, to 0.04 eV/Å or for 80 steps. A band that passes a resting place is split there. A top image that hasn't settled is then moved on its own, by BFGS. A hop is given up if its ends relax to other places, if over 0.12 eV/Å is left on its top image, or if an atom jumps over 2.2 Å between images. In a larger cell BFGS relaxes each form and saddle to 0.01 eV/Å or for 110 steps, with a saddle kept from moving along its unstable mode, or along its band if none is found. It counts as lost there if its fastest atom's distance to one of its 4 nearest neighbours changes by over 0.3 Å. Any band still running 120 minutes into the search is stopped, and so is any relaxation at 180 minutes. Fixed settings of the denser bands in PET-MAD: up to 12 hops that still have no saddle, and may decide the easiest path or the barrier that was asked for, get such bands from two starts, and keep the lower. Those have 7 to 35 images between their ends, whatever number the run has set, and springs of 5 eV/Å². FIRE moves them whole for up to 250 steps, and only then do their top images climb, by BFGS. They are given up 220 minutes into the search, and in this potential the search's other two limits on time are 180 minutes longer than usual. In the supercell the potential has 2.44 eV for the saddle that limits its own easiest path, and on the same structures, with no atom moved, a second potential, PET-OMat, has 2.69 eV.", "The remaining notes are on the crystal's structure and ground state.", "The crystal's relaxation moved far from the starting structure.", "The crystal's strongest bonds, judged by their lengths, formed layers before its relaxation, and now form a three-dimensional network.", "In r²SCAN+rVV10, a gap as narrow as this crystal's is often half the real one, or less."]}, "run_times": {"this_calculation": ["The learned potential PET-MAD, relaxations and nudged elastic bands for an interstitial's hops, then single points of the smaller cell in PET-OMat (81 atoms, at least 23 paths, minima and saddles relaxed again with 321 atoms): 2.5 h on 16 vCPUs (Intel Xeon).", "The learned potential PET-OMat, relaxations and nudged elastic bands for an interstitial's hops, then single points of the smaller cell in PET-MAD (81 atoms, at least 27 paths, minima and saddles relaxed again with 321 atoms): 49 min on 16 vCPUs (AMD EPYC).", "Together these used 53 vCPU-hours."]}}